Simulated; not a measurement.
{"material": "I-42d CuAlS₂(101) on Pnma YScO₃(001)", "family": "junctions of semiconductors and insulators", "design": {"substrate": "YScO3", "film": "CuAlS2", "fit": 1}, "method": "One abrupt interface between two stoichiometric slabs in vacuum, at 0 K, with the film strained to the substrate. Indices are on the axes of each space group's standard setting. Each crystal was relaxed beforehand in r²SCAN+rVV10 in VASP. The learned potential PET-MAD ranked its faces and endings, and with D3 chose the arrangement, and but for magnetic metals and some other magnets set the film's thinning and inner displacements and each slab's far face, which DFT holds as they are. r²SCAN+rVV10 in our DFT code (PAW, 480 eV, dipole correction) relaxed up to 6 Å on each side of the interface, and the same atoms of each slab alone, for up to three pairs of endings. The values are those of the pair with the highest work of separation less the cost of its two cuts, which is the potential's less what the bare slabs gain in DFT. Band edges are those of the unstrained bulk crystals in HSE06, plus any spin–orbit shift from r²SCAN in VASP, lined up by the atoms' potentials in each slab's middle, and followed to the interface along any field there.", "check_against_measurements": {"summary": "The valence offsets were compared with published measurements on 103 pairs, whatever face was measured, and the conduction offsets on 40, many of them derived from measured gaps. They were 0.91 and 0.93 eV off (root mean square). Half of the valence offsets were within 0.38 eV, but 19 missed by over 1 eV, and the worst by 3.9 eV. Sorted afterwards, those with a face that is said to be made neutral by a partly filled plane, or with a warning of a field, did no better than predicting no change, and those with a gap of over 6 eV were about 1.2 eV off. The work and the dipole are unchecked. About a fifth of the library was added after this comparison: most of its magnets, ordered alloys and semimetals, every crystal of over 24 atoms, and those with Pr, Nd or a noble gas.", "properties": {"valence offset": {"bar": "missed, with a mean error in a change of 0.92 eV, against a bar of 0.35 and 1.76 for predicting no change", "least_change_taken_as_resolved": "0.95 eV"}, "conduction offset": {"bar": "missed, with a mean error in a change of 0.70 eV, against a bar of 0.35 and 1.42 for predicting no change", "least_change_taken_as_resolved": "0.95 eV"}}}, "known_limit": "Our DFT code often warns that a k-mesh, which is shifted off Γ, lacks the crystal's symmetry. For 107 bulk crystals with that warning, the HSE06 gaps were within 0.1 eV of VASP's. Its effect on the slabs is untested.", "warnings": ["Nothing tests how far the two crystals would react in time, or whether this interface could be grown. Other faces, endings or oxygen contents can give very different values."], "substrate": {"formula": "YScO3", "space_group": "Pnma", "lattice_lengths_A": [5.715, 7.888, 5.417], "face": "(001)", "cells_in_the_ending": 1, "outer_planes_before_relaxing": "O₂, O at 0.3 Å, Y₂Sc₂ at 1.0 Å, O at 1.7 Å", "on_the_relaxed_bare_face": "each element's outermost atom lies at a depth of 0.0 Å for O, 0.6 Å for Y and 0.8 Å for Sc", "hse06_gap_eV": 6.3, "r2scan_rvv10_gap_without_spin_orbit_coupling_eV": 5.03, "spin_orbit_coupling_included": true, "bare_ionisation_energy_eV": 6.76, "bare_electron_affinity_eV": 0.46}, "film": {"formula": "CuAlS2", "space_group": "I-42d", "lattice_lengths_A": [5.277, 5.277, 10.446], "face": "(101)", "cells_in_the_ending": 1, "outer_planes_before_relaxing": "S, Al at 0.6 Å, S at 1.1 Å, Al at 1.7 Å", "on_the_relaxed_bare_face": "each element's outermost atom lies at a depth of 0.0 Å for S, 1.1 Å for Al and 2.9 Å for Cu", "note": "The lattice lengths are the unstrained crystal's, and the bare levels the strained film's.", "hse06_gap_eV": 3.14, "r2scan_rvv10_gap_without_spin_orbit_coupling_eV": 2.24, "spin_orbit_coupling_included": true, "bare_ionisation_energy_eV": 6.45, "bare_electron_affinity_eV": 3.31}, "fit": "3 cells of CuAlS₂(101) on 2 of YScO₃(001), with [13-1] along [110], in 90.2 Å² and 236 atoms; the film is strained by −0.4% and −2.3% in the plane and +1.2% along its normal", "values": {"valence_offset_eV": 2.62, "conduction_offset_eV": -0.55, "work_of_separation_J_per_m2": 1.69, "shortest_distance_across_A": 1.76, "interface_dipole_eV": 2.3, "alignment": "straddling (type I), with the lower conduction edge in CuAlS₂ and the higher valence edge in CuAlS₂"}, "standard_errors": {}, "definitions": {"valence_offset_eV": "The film's valence edge less the substrate's.", "conduction_offset_eV": "The film's conduction edge less the substrate's.", "work_of_separation_J_per_m2": "The energy to part the interface into two relaxed slabs, with the film still strained.", "shortest_distance_across_A": "The shortest distance between an atom of the substrate and one of the film.", "interface_dipole_eV": "How far joining raises the film's levels against the substrate's, from where a common vacuum level puts them."}, "search": ["the learned potential PET-MAD, with D3's dispersion, relaxed 32 placings of 2 pairs of endings, and has a work of separation of 1.77 J/m² for this one", "YScO₃ ends, before relaxing and in one cell of its face, in O₂, O at 0.3 Å, Y₂Sc₂ at 1.0 Å, O at 1.7 Å", "CuAlS₂ ends, before relaxing and in one cell of its face, in S, Al at 0.6 Å, S at 1.1 Å, Al at 1.7 Å"], "other_endings": ["in the same DFT with CuAlS₂ ending in Cu, S at 0.6 Å, Cu at 1.2 Å, S at 1.8 Å, which ranks 0.64 J/m² behind: valence offset +1.21 eV, conduction offset −1.95 eV, dipole +0.66 eV and work of separation 1.05 J/m², with a bare ionisation energy of 6.21 eV for CuAlS₂ and Cu–O nearest across (its joined cell's furthest atom, of Cu, moved 0.80 Å)"], "bonding": "shortest distance across 1.76 Å (Al–O, the film's atom first); contacts within 1.17 times their covalent radii and 0.7 Å of both atoms' shortest: Al–O 4.4 per nm² at 1.76–1.94 Å, S–Sc 3.3 per nm² at 2.63–2.73 Å, S–Y 5.5 per nm² at 2.85–3.27 Å", "structure": {"cell_A": [[5.715, 7.888, 0.0], [-5.715, 7.888, 0.0], [0.0, 0.0, 50.4]], "symbols": "O O O Y Sc Sc Y O O O O O O Y Sc Sc Y O O O O O O Y Sc Sc Y O O O O O O Y Sc Sc Y O O O O O O Y Sc Sc Y O O O O O O Y Sc Sc Y O O O O O O Y Sc Sc Y O O O O O O Y Sc Sc Y O O O O O O Y Sc Sc Y O O O O O O Y Sc Sc Y O O O O O O Y Sc Sc Y O O O O O O Y Sc Sc Y O O O O O O Y Sc Sc Y O O O O O O Y Sc Sc Y O O O Cu S Cu S Al S Al S Cu S Cu S Al S Al S Cu S Cu S Al S Al S Cu S Cu S Al S Al S Cu S Cu S Al S Al S Cu S Cu S Al S Al S Cu S Cu S Al S Al S Cu S Cu S Al S Al S Cu S Cu S Al S Al S Cu S Cu S Al S Al S Cu S Cu S Al S Al S Cu S Cu S Al S Al S", "substrate_atoms": 140, "positions_from_the_learned_potential_A": [[2.09, 3.76, 6.56], [-3.62, 8.07, 6.56], [0.33, 5.92, 6.83], [-2.64, 9.86, 7.3], [-5.49, 7.85, 7.35], [0.22, 3.98, 7.34], [2.61, 5.92, 7.33], [-0.37, 9.86, 7.6], [-1.65, 12.37, 8.42], [4.07, 7.34, 8.42], [1.08, 4.36, 9.11], [1.09, 7.46, 9.11], [-3.18, 9.86, 9.38], [-0.36, 13.8, 9.89], [-2.81, 7.87, 10.05], [-2.81, 11.85, 10.05], [0.38, 1.97, 10.16], [3.2, 5.92, 10.75], [-1.1, 11.26, 11.09], [-1.1, 8.46, 11.09], [1.76, 3.41, 11.72], [-3.96, 8.42, 11.72], [0.33, 5.92, 12.05], [-2.49, 9.86, 12.65], [0.0, 0.0, 12.75], [0.0, 3.94, 12.75], [2.49, 5.92, 12.85], [-0.33, 9.86, 13.45], [-1.76, 12.36, 13.77], [3.96, 7.36, 13.77], [1.1, 4.48, 14.43], [1.1, 7.36, 14.43], [-3.18, 9.86, 14.76], [-0.36, 13.8, 15.36], [-2.86, 7.89, 15.46], [-2.86, 11.83, 15.46], [0.36, 1.97, 15.56], [3.18, 5.92, 16.16], [-1.1, 11.3, 16.48], [-1.1, 8.42, 16.48], [1.76, 3.41, 17.14], [-3.96, 8.42, 17.14], [0.33, 5.92, 17.46], [-2.49, 9.86, 18.06], [0.0, 0.0, 18.17], [0.0, 3.94, 18.17], [2.49, 5.92, 18.27], [-0.33, 9.86, 18.87], [-1.76, 12.36, 19.19], [3.96, 7.36, 19.19], [1.19, 4.55, 19.79], [1.11, 7.44, 19.91], [-3.2, 9.88, 20.22], [-0.35, 13.86, 20.72], [-2.86, 7.86, 20.86], [2.85, 3.96, 20.86], [0.33, 1.95, 20.94], [3.23, 5.87, 21.69], [-1.04, 11.26, 21.81], [-1.04, 8.43, 21.85], [1.77, 3.47, 22.73], [-4.07, 8.48, 22.49], [0.4, 5.88, 22.95], [-2.43, 9.76, 23.35], [5.53, 8.0, 23.42], [-0.18, 3.85, 23.4], [2.65, 5.62, 23.78], [-0.21, 9.8, 24.43], [-1.73, 11.79, 24.41], [4.08, 7.19, 24.72], [2.09, 11.65, 6.56], [2.09, 8.07, 6.56], [0.33, 13.8, 6.83], [3.08, 9.86, 7.3], [0.22, 7.85, 7.35], [0.22, 11.87, 7.34], [-3.11, 5.92, 7.33], [-0.37, 1.97, 7.6], [-1.65, 4.49, 8.42], [-1.65, 7.34, 8.42], [1.08, 12.25, 9.11], [-4.63, 7.46, 9.11], [2.53, 9.86, 9.38], [-0.36, 5.91, 9.89], [2.9, 7.87, 10.05], [-2.81, 3.96, 10.05], [0.38, 9.86, 10.16], [-2.52, 5.92, 10.75], [-1.1, 3.38, 11.09], [4.61, 8.46, 11.09], [1.76, 11.3, 11.72], [1.76, 8.42, 11.72], [0.33, 13.8, 12.05], [3.22, 9.86, 12.65], [-0.0, 7.89, 12.75], [0.0, 11.83, 12.75], [-3.22, 5.92, 12.85], [-0.33, 1.97, 13.45], [-1.76, 4.48, 13.77], [-1.76, 7.36, 13.77], [1.1, 12.36, 14.43], [-4.61, 7.36, 14.43], [2.53, 9.86, 14.76], [-0.36, 5.92, 15.36], [2.86, 7.89, 15.46], [2.86, 11.83, 15.46], [0.36, 9.86, 15.56], [-2.53, 5.92, 16.16], [-1.1, 3.41, 16.48], [4.61, 8.42, 16.48], [1.76, 11.3, 17.14], [1.76, 8.42, 17.14], [0.33, 13.8, 17.46], [3.22, 9.86, 18.06], [-0.0, 7.89, 18.17], [0.0, 11.83, 18.17], [-3.22, 5.92, 18.27], [-0.33, 1.97, 18.87], [-1.76, 4.48, 19.19], [-1.76, 7.36, 19.19], [1.13, 12.33, 19.88], [-4.53, 7.31, 19.77], [2.61, 9.85, 20.25], [-0.34, 5.9, 20.78], [2.88, 7.88, 20.97], [-2.82, 3.94, 20.9], [0.42, 9.81, 20.91], [-2.52, 5.94, 21.64], [-0.86, 3.75, 21.58], [4.82, 8.08, 21.58], [1.84, 11.34, 22.67], [1.79, 8.41, 22.75], [0.39, 13.85, 22.97], [2.62, 9.91, 24.13], [-0.09, 7.78, 23.62], [0.0, 11.93, 23.38], [-3.12, 6.02, 23.75], [-1.03, 1.99, 23.57], [-1.59, 4.58, 24.74], [-1.98, 7.71, 24.22], [-0.86, 2.76, 43.22], [0.42, 4.32, 43.84], [1.65, 2.96, 42.6], [-1.98, 6.49, 42.25], [-0.15, 5.18, 41.87], [-4.18, 9.16, 41.14], [3.31, 10.54, 40.54], [-0.69, 3.98, 39.99], [1.03, 2.61, 39.36], [-2.96, 6.62, 38.77], [-1.23, 5.25, 38.19], [0.5, 1.34, 37.54], [2.21, 5.26, 36.99], [-1.78, 3.94, 36.39], [-0.06, 2.63, 35.77], [1.65, 3.96, 35.23], [-2.34, 5.23, 34.6], [-0.64, 1.36, 34.0], [1.1, 5.25, 33.42], [2.82, 11.86, 32.77], [-1.18, 2.63, 32.22], [0.55, 3.94, 31.62], [-3.45, 10.52, 31.01], [-1.68, 6.61, 30.44], [0.01, 5.19, 29.77], [-3.98, 9.18, 29.29], [3.49, 10.55, 28.69], [-0.46, 3.88, 27.95], [1.27, 2.5, 27.45], [-2.67, 6.63, 26.98], [-1.07, 5.26, 26.27], [-4.87, 8.92, 25.79], [-0.86, 13.28, 43.22], [0.42, 14.83, 43.84], [1.65, 13.48, 42.6], [3.73, 9.12, 42.25], [5.57, 7.81, 41.87], [1.54, 11.79, 41.14], [3.31, 5.28, 40.54], [-0.69, 14.5, 39.99], [1.03, 13.13, 39.36], [2.76, 9.25, 38.77], [4.49, 7.88, 38.19], [0.5, 11.86, 37.54], [-3.51, 7.89, 36.99], [3.94, 6.57, 36.39], [-0.06, 13.15, 35.77], [-4.06, 6.59, 35.23], [3.37, 7.86, 34.6], [-0.64, 11.88, 34.0], [-4.62, 7.88, 33.42], [2.82, 6.6, 32.77], [-1.18, 13.15, 32.22], [0.55, 14.46, 31.62], [-3.41, 5.29, 31.02], [4.0, 9.21, 30.46], [-0.02, 15.71, 29.79], [1.73, 11.86, 29.31], [3.37, 5.15, 28.67], [-0.58, 14.38, 28.04], [1.34, 13.27, 27.61], [2.99, 9.23, 26.88], [4.62, 7.79, 26.27], [1.09, 12.02, 25.78], [-0.86, 8.02, 43.22], [0.42, 9.57, 43.84], [1.65, 8.22, 42.6], [-1.98, 11.75, 42.25], [-0.15, 10.44, 41.87], [1.54, 6.53, 41.14], [-2.41, 7.91, 40.54], [-0.69, 9.24, 39.99], [1.03, 7.87, 39.36], [2.76, 3.99, 38.77], [-1.23, 10.51, 38.19], [0.5, 6.6, 37.54], [2.21, 10.52, 36.99], [-1.78, 9.2, 36.39], [-0.06, 7.89, 35.77], [1.65, 9.22, 35.23], [-2.34, 10.49, 34.6], [-0.64, 6.62, 34.0], [1.1, 10.51, 33.42], [-2.89, 9.23, 32.77], [-1.18, 7.89, 32.22], [0.55, 9.2, 31.62], [2.27, 7.9, 31.01], [-1.71, 11.82, 30.48], [-0.03, 10.42, 29.75], [1.72, 6.63, 29.24], [-2.07, 8.07, 28.67], [-0.48, 9.4, 27.77], [1.21, 7.98, 27.5], [-2.78, 11.72, 26.9], [-0.9, 10.82, 25.83], [0.81, 6.54, 25.81]], "relaxed_positions_A": [[2.09, 3.76, 6.56], [-3.62, 8.07, 6.56], [0.33, 5.92, 6.83], [-2.64, 9.86, 7.3], [-5.49, 7.85, 7.35], [0.22, 3.98, 7.34], [2.61, 5.92, 7.33], [-0.37, 9.86, 7.6], [-1.65, 12.37, 8.42], [4.07, 7.34, 8.42], [1.08, 4.36, 9.11], [1.09, 7.46, 9.11], [-3.18, 9.86, 9.38], [-0.36, 13.8, 9.89], [-2.81, 7.87, 10.05], [-2.81, 11.85, 10.05], [0.38, 1.97, 10.16], [3.2, 5.92, 10.75], [-1.1, 11.26, 11.09], [-1.1, 8.46, 11.09], [1.76, 3.41, 11.72], [-3.96, 8.42, 11.72], [0.33, 5.92, 12.05], [-2.49, 9.86, 12.65], [0.0, 0.0, 12.75], [0.0, 3.94, 12.75], [2.49, 5.92, 12.85], [-0.33, 9.86, 13.45], [-1.76, 12.36, 13.77], [3.96, 7.36, 13.77], [1.1, 4.48, 14.43], [1.1, 7.36, 14.43], [-3.18, 9.86, 14.76], [-0.36, 13.8, 15.36], [-2.86, 7.89, 15.46], [-2.86, 11.83, 15.46], [0.36, 1.97, 15.56], [3.18, 5.92, 16.16], [-1.1, 11.3, 16.48], [-1.1, 8.42, 16.48], [1.76, 3.41, 17.14], [-3.96, 8.42, 17.14], [0.33, 5.92, 17.46], [-2.49, 9.86, 18.06], [0.0, 0.0, 18.17], [0.0, 3.94, 18.17], [2.49, 5.92, 18.27], [-0.33, 9.86, 18.87], [-1.76, 12.36, 19.19], [3.96, 7.36, 19.19], [1.19, 4.55, 19.78], [1.12, 7.44, 19.89], [-3.2, 9.87, 20.21], [-0.36, 13.85, 20.72], [-2.87, 7.86, 20.86], [2.85, 3.96, 20.86], [0.33, 1.95, 20.96], [3.22, 5.87, 21.69], [-1.03, 11.27, 21.79], [-1.04, 8.41, 21.84], [1.76, 3.46, 22.7], [-4.08, 8.48, 22.48], [0.41, 5.87, 22.94], [-2.42, 9.74, 23.35], [5.53, 7.99, 23.41], [-0.18, 3.85, 23.4], [2.65, 5.61, 23.8], [-0.21, 9.79, 24.41], [-1.74, 11.77, 24.38], [4.07, 7.17, 24.71], [2.09, 11.65, 6.56], [2.09, 8.07, 6.56], [0.33, 13.8, 6.83], [3.08, 9.86, 7.3], [0.22, 7.85, 7.35], [0.22, 11.87, 7.34], [-3.11, 5.92, 7.33], [-0.37, 1.97, 7.6], [-1.65, 4.49, 8.42], [-1.65, 7.34, 8.42], [1.08, 12.25, 9.11], [-4.63, 7.46, 9.11], [2.53, 9.86, 9.38], [-0.36, 5.91, 9.89], [2.9, 7.87, 10.05], [-2.81, 3.96, 10.05], [0.38, 9.86, 10.16], [-2.52, 5.92, 10.75], [-1.1, 3.38, 11.09], [4.61, 8.46, 11.09], [1.76, 11.3, 11.72], [1.76, 8.42, 11.72], [0.33, 13.8, 12.05], [3.22, 9.86, 12.65], [0.0, 7.89, 12.75], [0.0, 11.83, 12.75], [-3.22, 5.92, 12.85], [-0.33, 1.97, 13.45], [-1.76, 4.48, 13.77], [-1.76, 7.36, 13.77], [1.1, 12.36, 14.43], [-4.61, 7.36, 14.43], [2.53, 9.86, 14.76], [-0.36, 5.92, 15.36], [2.86, 7.89, 15.46], [2.86, 11.83, 15.46], [0.36, 9.86, 15.56], [-2.53, 5.92, 16.16], [-1.1, 3.41, 16.48], [4.61, 8.42, 16.48], [1.76, 11.3, 17.14], [1.76, 8.42, 17.14], [0.33, 13.8, 17.46], [3.22, 9.86, 18.06], [0.0, 7.89, 18.17], [0.0, 11.83, 18.17], [-3.22, 5.92, 18.27], [-0.33, 1.97, 18.87], [-1.76, 4.48, 19.19], [-1.76, 7.36, 19.19], [1.14, 12.33, 19.86], [-4.53, 7.3, 19.77], [2.62, 9.85, 20.24], [-0.34, 5.91, 20.79], [2.88, 7.88, 20.98], [-2.81, 3.95, 20.9], [0.43, 9.8, 20.92], [-2.53, 5.94, 21.64], [-0.85, 3.77, 21.57], [4.82, 8.07, 21.57], [1.84, 11.34, 22.66], [1.79, 8.44, 22.73], [0.39, 13.85, 22.96], [2.63, 9.92, 24.13], [-0.08, 7.78, 23.62], [0.0, 11.93, 23.38], [-3.13, 6.01, 23.77], [-1.03, 1.99, 23.51], [-1.59, 4.57, 24.73], [-1.98, 7.71, 24.18], [-0.86, 2.74, 43.23], [0.43, 4.3, 43.85], [1.66, 2.94, 42.61], [-1.97, 6.47, 42.26], [-0.14, 5.16, 41.88], [-4.17, 9.15, 41.15], [3.31, 10.52, 40.55], [-0.68, 3.96, 40.0], [1.04, 2.6, 39.37], [-2.95, 6.61, 38.78], [-1.22, 5.23, 38.2], [0.51, 1.33, 37.55], [2.22, 5.25, 37.0], [-1.77, 3.92, 36.4], [-0.05, 2.61, 35.78], [1.66, 3.95, 35.24], [-2.33, 5.21, 34.61], [-0.63, 1.35, 34.01], [1.11, 5.23, 33.43], [2.83, 11.84, 32.78], [-1.17, 2.62, 32.23], [0.56, 3.92, 31.63], [-3.44, 10.51, 31.02], [-1.68, 6.6, 30.44], [0.02, 5.18, 29.79], [-3.97, 9.18, 29.29], [3.49, 10.54, 28.68], [-0.45, 3.87, 27.95], [1.29, 2.5, 27.45], [-2.68, 6.62, 26.95], [-1.08, 5.24, 26.27], [-4.88, 8.93, 25.77], [-0.86, 13.26, 43.23], [0.43, 14.82, 43.85], [1.66, 13.46, 42.61], [3.74, 9.1, 42.26], [5.58, 7.79, 41.88], [1.54, 11.78, 41.15], [3.31, 5.26, 40.55], [-0.68, 14.48, 40.0], [1.04, 13.11, 39.37], [2.76, 9.23, 38.78], [4.5, 7.86, 38.2], [0.51, 11.84, 37.55], [-3.5, 7.88, 37.0], [3.95, 6.55, 36.4], [-0.05, 13.13, 35.78], [-4.05, 6.58, 35.24], [3.38, 7.84, 34.61], [-0.63, 11.86, 34.01], [-4.61, 7.86, 33.43], [2.83, 6.59, 32.78], [-1.17, 13.14, 32.23], [0.56, 14.44, 31.63], [-3.4, 5.28, 31.04], [4.0, 9.2, 30.46], [-0.01, 15.71, 29.81], [1.74, 11.86, 29.31], [3.38, 5.16, 28.67], [-0.56, 14.38, 28.03], [1.35, 13.26, 27.62], [2.98, 9.21, 26.86], [4.62, 7.77, 26.27], [1.09, 12.01, 25.77], [-0.86, 8.0, 43.23], [0.43, 9.56, 43.85], [1.66, 8.2, 42.61], [-1.97, 11.73, 42.26], [-0.14, 10.42, 41.88], [1.54, 6.52, 41.15], [-2.4, 7.89, 40.55], [-0.68, 9.22, 40.0], [1.04, 7.85, 39.37], [2.76, 3.98, 38.78], [-1.22, 10.49, 38.2], [0.51, 6.59, 37.55], [2.22, 10.51, 37.0], [-1.77, 9.18, 36.4], [-0.05, 7.87, 35.78], [1.66, 9.21, 35.24], [-2.33, 10.47, 34.61], [-0.63, 6.61, 34.01], [1.11, 10.49, 33.43], [-2.89, 9.22, 32.78], [-1.17, 7.88, 32.23], [0.56, 9.18, 31.63], [2.28, 7.88, 31.02], [-1.71, 11.82, 30.48], [-0.02, 10.42, 29.77], [1.72, 6.63, 29.24], [-2.09, 8.05, 28.66], [-0.48, 9.4, 27.77], [1.2, 7.98, 27.51], [-2.78, 11.73, 26.88], [-0.89, 10.81, 25.83], [0.79, 6.53, 25.81]], "largest_force_eV_per_A": 0.055}, "run_times": ["structure search with the learned potential PET-MAD and D3 (236 atoms): 400 s on 16 vCPUs (Intel Xeon).", "r²SCAN+rVV10 potentials and edges of a bulk crystal in our DFT code, 2 runs (8 to 20 atoms): 6 to 13 s each on 16 vCPUs (AMD EPYC).", "HSE06 band edges of a bulk crystal in our DFT code (20 atoms): 14 s on 60 vCPUs (AMD EPYC).", "HSE06 band edges of a bulk crystal in our DFT code (8 atoms): 15 s on 16 vCPUs (AMD EPYC).", "r²SCAN+rVV10 relaxation of a slab in our DFT code, 5 runs (96 to 236 atoms): 77 to 1,470 s each on 16 vCPUs (Intel Xeon).", "r²SCAN+rVV10 single point of a slab in our DFT code, 5 runs (96 to 236 atoms): 40 to 374 s each on 16 vCPUs (Intel Xeon)."]}